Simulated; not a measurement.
{"series": "Vacancies, alone or with a guest, diffusing along the (110) twin boundary of CoSi (B20)", "what_changes": "the moving element", "about": "These values are gathered from the members' own records, and the series may have further members that aren't given here. A pair of members is compared in the methods that have both. The methods disagree on it if two put it in opposite orders, each by more than any stated margin, and it's otherwise too close to tell if one is within that margin. Signs are counted likewise. A percentage is null where the mean size is within the margin. Agreement between methods doesn't show that they're right.", "quantities": [{"quantity": "migration barrier in the easiest direction, in eV", "methods_and_checks": ["Each migration barrier counts from the lowest state in its own cell, so a boundary that binds the mover can have a higher one than the crystal and still carry more. A migration barrier leaves out the cost of forming the defect. Antisites weren't sought beside a guest, while one of the host's own defects stands for any small group that was found with that atom less or more. Too few measurements could be compared to pass or fail our migration barriers in conducting compounds. The mean error of r²SCAN was 1.56 eV for 3 loosely measured activation energies of guests in films of TiN (205% of their size, with all of ours too high). Such measurements disagree widely, and a film may have open gaps between its grains."], "members": [{"member": "the Si vacancy"}, {"member": "the Co vacancy"}]}, {"quantity": "segregation energy of the lowest state, in eV (negative where it's bound)", "methods_and_checks": ["Each migration barrier counts from the lowest state in its own cell, so a boundary that binds the mover can have a higher one than the crystal and still carry more. A migration barrier leaves out the cost of forming the defect. Antisites weren't sought beside a guest, while one of the host's own defects stands for any small group that was found with that atom less or more. Too few measurements could be compared to pass or fail our migration barriers in conducting compounds. The mean error of r²SCAN was 1.56 eV for 3 loosely measured activation energies of guests in films of TiN (205% of their size, with all of ours too high). Such measurements disagree widely, and a film may have open gaps between its grains. "], "members": [{"member": "the Si vacancy"}, {"member": "the Co vacancy"}]}, {"quantity": "migration barrier in the easiest direction less the perfect crystal's, in eV", "methods_and_checks": ["Each migration barrier counts from the lowest state in its own cell, so a boundary that binds the mover can have a higher one than the crystal and still carry more. A migration barrier leaves out the cost of forming the defect. Antisites weren't sought beside a guest, while one of the host's own defects stands for any small group that was found with that atom less or more. Too few measurements could be compared to pass or fail our migration barriers in conducting compounds. The mean error of r²SCAN was 1.56 eV for 3 loosely measured activation energies of guests in films of TiN (205% of their size, with all of ours too high). Such measurements disagree widely, and a film may have open gaps between its grains."], "members": [{"member": "the Si vacancy"}, {"member": "the Co vacancy"}]}, {"quantity": "activation energy of that mover's dilute flux in the easiest direction less the perfect crystal's, in eV (with the segregation energy counted)", "methods_and_checks": ["Each migration barrier counts from the lowest state in its own cell, so a boundary that binds the mover can have a higher one than the crystal and still carry more. A migration barrier leaves out the cost of forming the defect. Antisites weren't sought beside a guest, while one of the host's own defects stands for any small group that was found with that atom less or more. Too few measurements could be compared to pass or fail our migration barriers in conducting compounds. The mean error of r²SCAN was 1.56 eV for 3 loosely measured activation energies of guests in films of TiN (205% of their size, with all of ours too high). Such measurements disagree widely, and a film may have open gaps between its grains. "], "members": [{"member": "the Si vacancy"}, {"member": "the Co vacancy"}]}]}